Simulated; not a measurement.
{"formula": "Ga4AlSb5", "space_group": "R3m", "property": "Seebeck coefficient against doping and temperature", "of": {"carriers": "holes"}, "method": {"name": "Boltzmann equation at a constant relaxation time, on HSE06's bands with spin–orbit coupling, as our own script fitted them to its levels and r²SCAN's", "program": "The DFT code and BoltzTraP2 26.3.1", "known_error": "In our tests on 16 doped crystals with gaps under 1 eV in r²SCAN, it missed 66 measured coefficients by 20 μV/K in the median, and nine in ten by under 70. Our checks add no k-points between the lines that a note describes, so a value can occasionally be off by several times what they show, above all where many bands cross near an edge, as in a supercell."}, "notes": ["Each mass is that of one parabolic band with as many holes and the same conductivity or Seebeck coefficient. Those are of the holes alone, and count the undoped crystal's own among them.", "The values without an axis are for grains of all orientations side by side.", "While one sign of carrier conducts, the coefficient depends on how the relaxation time changes with energy, and not on its length. The second set of values has scattering in proportion to the density of states, which in doped crystals missed measurements by more, nearly always falling short, and sometimes had the wrong sign.", "Doping only moves the Fermi level in the static crystal's bands, which is crude at 10²¹ per cm³. Phonon drag and polarons are left out, and whether the crystal can be so doped or so heated isn't calculated.", "The remaining notes are on the crystal's structure and ground state.", "Without spin–orbit coupling, a narrow gap in r²SCAN+rVV10 of a compound of Sb, Te, Hg or Tl can be too wide as well as too narrow.", "With spin–orbit coupling a gap in r²SCAN+rVV10 is usually too narrow, so it needn't be nearer the real one than the gap without."], "caution": "Some of these results are doubtful; see the notes after them.", "values": {"net_doping_per_cm3": [1e+18, 1e+19, 1e+20, 1e+21], "seebeck_coefficient_microvolt_per_K": {"300 K": [395, 206, 68, null], "600 K": [490, 295, 124, null], "900 K": [461, 351, 171, null]}, "seebeck_coefficient_with_scattering_by_density_of_states_microvolt_per_K": {"300 K": [335, 155, 41, null], "600 K": [429, 238, 77, null], "900 K": [165, 284, 110, null]}, "seebeck_coefficient_by_axis_microvolt_per_K": {"a": {"300 K": [395, 208, 70, null], "600 K": [492, 298, 126, null], "900 K": [454, 354, 174, null]}, "c": {"300 K": [394, 203, 65, null], "600 K": [485, 290, 120, null], "900 K": [475, 345, 166, null]}}, "conductivity_over_relaxation_time_1e18_per_ohm_m_s": {"300 K": [0.09, 0.88, 7.8, null], "600 K": [0.082, 0.81, 7.4, null], "900 K": [0.082, 0.75, 6.9, null]}, "conductivity_over_relaxation_time_by_axis_1e18_per_ohm_m_s": {"a": {"300 K": [0.088, 0.86, 7.9, null], "600 K": [0.081, 0.81, 7.5, null], "900 K": [0.083, 0.75, 7.0, null]}, "c": {"300 K": [0.094, 0.92, 7.7, null], "600 K": [0.084, 0.82, 7.3, null], "900 K": [0.08, 0.74, 6.7, null]}}, "undoped_seebeck_coefficient_microvolt_per_K": {"600 K": -404, "900 K": -279}, "undoped_seebeck_coefficient_with_scattering_by_density_of_states_microvolt_per_K": {"600 K": -621, "900 K": -397}, "undoped_seebeck_coefficient_by_axis_microvolt_per_K": {"a": {"600 K": -449, "900 K": -309}, "c": {"600 K": -279, "900 K": -198}}, "undoped_conductivity_over_relaxation_time_1e18_per_ohm_m_s": {"600 K": 0.0017, "900 K": 0.043}, "undoped_conductivity_over_relaxation_time_by_axis_1e18_per_ohm_m_s": {"a": {"600 K": 0.0018, "900 K": 0.047}, "c": {"600 K": 0.0013, "900 K": 0.035}}, "undoped_carriers_of_each_sign_per_cm3": {"600 K": 5000000000000000.0, "900 K": 1.7e+17}, "fermi_level_below_the_valence_band_top_eV": {"300 K": [-0.05, 0.02, 0.15, null], "600 K": [-0.16, -0.03, 0.14, null], "900 K": [-0.29, -0.11, 0.11, null]}, "conductivity_mass_in_electron_masses": {"300 K": [0.31, 0.32, 0.36, null], "600 K": [0.34, 0.35, 0.38, null], "900 K": [0.38, 0.38, 0.41, null]}, "seebeck_mass_in_electron_masses": {"300 K": [0.46, 0.47, 0.5, null], "600 K": [0.49, 0.49, 0.51, null], "900 K": [0.51, 0.51, 0.53, null]}, "highest_power_factor_over_relaxation_time_1e10_W_per_m_K2_s": {"300 K": 4.3, "600 K": 12, "900 K": 26}, "doping_at_that_power_factor_per_cm3": {"300 K": 3e+19, "600 K": 9e+20, "900 K": 9e+20}, "seebeck_coefficient_at_that_power_factor_microvolt_per_K": {"300 K": 124, "600 K": 52, "900 K": 75}, "with_a_coefficient_of_at_least_100_microvolt_per_K": {"highest_power_factor_over_relaxation_time_1e10_W_per_m_K2_s": {"600 K": 11, "900 K": 22}, "doping_at_that_power_factor_per_cm3": {"600 K": 8e+19, "900 K": 4e+20}, "seebeck_coefficient_at_that_power_factor_microvolt_per_K": {"600 K": 141, "900 K": 101}}, "gap_of_these_bands_eV": 0.76}, "structure": {"cell": {"a": 4.325, "c": 52.961}, "sites": [["Ga", "3a", 0, 0, 0], ["Ga", "3a", 0, 0, 0.2004], ["Ga", "3a", 0, 0, 0.3998], ["Ga", "3a", 0, 0, 0.6002], ["Al", "3a", 0, 0, 0.8], ["Sb", "3a", 0, 0, 0.0499], ["Sb", "3a", 0, 0, 0.2503], ["Sb", "3a", 0, 0, 0.4498], ["Sb", "3a", 0, 0, 0.6501], ["Sb", "3a", 0, 0, 0.8504]], "relaxed_in": "r²SCAN+rVV10", "starting_structure": "a guess, made by putting other elements into another crystal's structure, and relaxing or resizing it with learned potentials"}, "ground_state": {"method": "r²SCAN+rVV10", "program": "dft", "energy_above_hull_meV_per_atom": 1, "magnetic_order": "none"}, "notes_on_the_results": {"notes": ["The bands are r²SCAN's, corrected by a fit to HSE06's own levels at 34 k-points. Near the edges the fit misses a point that is left out of it by about 4 meV, on average.", "The bands have a gap of 0.76 eV, against a gap of 0.41 eV in r²SCAN with spin–orbit coupling. HSE06 was made self-consistent on a thin k-mesh, which can widen a narrow gap by about 0.05 eV.", "The sums count the calculated bands' states within 1.2 eV of the band edges, with BoltzTraP2's limit on the Fermi function's argument (fd._FD_XMAX) set to 60. For the second set, our script finds the mean squared velocity at each energy in bins of 0.005 meV, on up to eight randomly shifted k-meshes.", "BoltzTraP2 interpolated the bands from 1,148 k-points that symmetry leaves distinct, and misses further points near the edges by about 1 meV. The crystal's lattice planes lie up to 17.7 Å apart, so each k-point near a band edge was put on a line of 16 across the zone, at right angles to those planes. As a check, the sums were repeated with lines of half as many, and with a Fourier series that is smoother from one line to the next, each time with other random shifts. That changes the given tables of Seebeck coefficients and conductivities by 2% or less, with a coefficient's size taken as at least 86 μV/K and at most 500.", "The undoped crystal's own electrons and holes change the coefficient by 10 μV/K or more up to 10¹⁸ per cm³ at 900 K, and the second set's often at heavier doping and lower temperature too. Those values hang on the gap, and on giving electrons and holes the same relaxation time.", "The undoped values hang on the gap, and the coefficient above all on the assumption that electrons and holes have the same relaxation time. At 600 K they hold only for a perfect crystal, since a real one's defects can outnumber so few carriers. At 300 K so few carriers cross the gap that they aren't given.", "A null Seebeck coefficient at one doping is where the Fermi level would lie over 0.5 eV beyond the gap, which wasn't calculated.", "The highest power factor is sought among the dopings of 10¹⁷ to 10²¹ per cm³ that give the coefficient the carriers' own sign, and leave the Fermi level within 0.5 eV of the gap. At 600 and 900 K it is still rising at one of those limits. At 600 and 900 K its coefficient is under 100 μV/K in size, so the carriers' own conduction of heat would leave a poor thermoelectric."]}, "run_times": {"this_property": ["r²SCAN single point, 2 runs (10 atoms): 9 s (49 k-points) and 15 s (169 k-points) on 4 vCPUs (AMD EPYC).", "r²SCAN single point with band energies, 2 runs (10 atoms, 100 k-points): 14 s (bands at 7 k-points) and 27 s (bands at 55 k-points) on 4 vCPUs (AMD EPYC).", "r²SCAN+SOC single point with band energies, 16 runs (10 atoms, 100 k-points): from 18 s (bands at 16 k-points) to 3.0 min (bands at 110 k-points) on 16 vCPUs, summing to 21 min.", "Gaussian-process model of a hybrid's correction to the bands, 3 runs: 1 to 2 s each on 4 vCPUs (AMD EPYC), summing to 5 s.", "HSE06+SOC single point with band energies, 2 runs (10 atoms, 16 k-points, light settings): 5.8 min (bands at 12 k-points) and 6.7 min (bands at 18 k-points) on 16 vCPUs (AMD EPYC).", "BoltzTraP2, band interpolation and Boltzmann transport, 3 runs (10 atoms, 26 bands): from 50 s to 82 s (both of those: 1,148 irreducible k-points) on 4 vCPUs, summing to 3.3 min.", "Together these used 9.3 vCPU-hours."]}}